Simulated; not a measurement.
{"formula": "FrCeTe2", "space_group": "R-3m", "property": "Bader charges", "method": {"name": "r²SCAN+rVV10, with Bader's analysis of the density", "program": "our DFT code", "known_error": "In our tests on over 100 crystals, our DFT code's and VASP's mean charges of an element differed by 0.01 e in the median, and by about 0.3 e at most, in perchlorates, where our DFT code's match a calculation with all the electrons."}, "notes": ["A Bader charge is not an oxidation state: in a salt it's usually smaller, and in an alloy it also counts how the atoms share the space.", "Our own script averages the atoms' charges, and gives any maximum of the density on a bond between two like atoms of a non-metal or metalloid to those atoms.", "The values leave out spin–orbit coupling.", "The remaining notes are on the crystal's structure and ground state.", "Two compounds that might be among its lowest competing phases, Fr₃Ce₁₁Te₁₈ (structure by analogy, space group C2/m, with 32 atoms in its primitive cell) and FrCe₃Te₅ (structure by analogy, space group Pnma, with 36 atoms in its primitive cell), went uncalculated, so the energy above the hull may be too low.", "Nearly all the compounds of Fr from which the hull is built are copies of like elements' compounds, so a missing competing phase is likelier than usual.", "r²SCAN leaves the 4f electron of trivalent Ce at the Fermi level, which can make an insulator a metal. A partly filled 4f shell has several states in r²SCAN, and a calculation can end in one that is up to 0.1 eV per atom above the lowest.", "r²SCAN+rVV10 can choose the wrong magnetic order, or give one to a crystal that really has none."], "caution": "The crystal's structure or ground state is in some doubt; see the notes after the results.", "values": {"mean_charges_e": {"Fr": 0.76, "Ce": 1.73, "Te": -1.24}, "mean_basin_volumes_Å3": {"Fr": 45.7, "Ce": 23.3, "Te": 51.5}}, "structure": {"cell": {"a": 4.694, "c": 27.074}, "sites": [["Fr", "3a", 0, 0, 0], ["Ce", "3b", 0, 0, 0.5], ["Te", "6c", 0, 0, 0.2308]], "relaxed_in": "r²SCAN+rVV10", "starting_structure": "a guess, made by putting other elements into another crystal's structure, with its cell estimated from like compounds, by learned potentials and a fit to DFT's volumes"}, "ground_state": {"method": "r²SCAN+rVV10", "program": "our DFT code", "energy_above_hull_meV_per_atom": 0, "magnetic_order": "antiferromagnetic"}, "notes_on_the_results": {"notes": ["The remaining notes are on the crystal's structure and ground state.", "Beside the open 4f shell of trivalent Ce, the gap in r²SCAN+rVV10 usually opens at the 4f levels, and one of this size was typically a third of HSE06's in our tests."]}, "run_times": {"this_property": ["Our DFT code, r²SCAN+rVV10 single point with Bader charges (8 atoms, 128 k-points, spin-polarised): 77 s on 16 vCPUs (AMD EPYC)."]}}